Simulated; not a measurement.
{"property": "how strain changes a point defect's energies", "host": "zinc-blende GaP", "formula": "GaP", "defect": "Si on a site of Ga paired with an interstitial H", "symbol": "Si_Ga–H_i", "method": "Plane-wave PAW DFT, in a supercell of 256 sites with one k-point away from Γ, Gaussian smearing of 0.01 eV and no symmetry, at 0 K and without vibrations, dispersion or spin–orbit coupling. Each charge starts from its own lowest site, structure and spin, which a search of many sites, rebonded shapes and random moves had found in r²SCAN and HSE06, without strain and with an older build. HSE06 relaxed the atoms to 0.005 eV/Å without strain, and to 0.01 at each strain of the series. DD-r²SCAN and r²SCAN each moved the atoms again, without strain. Each method has its own lattice and elastic constants, and its cutoff's middle is 510 eV in HSE06, 570 eV in DD-r²SCAN and 570 eV in r²SCAN. DD-r²SCAN is a dielectric-dependent global hybrid on r²SCAN, whose 10.7% of exact exchange is the inverse of r²SCAN's optical permittivity. G₀W₀ gives only the slope of the host's gap, on r²SCAN's orbitals and lattice and among 6×6×6 k-points. Each relaxed cell was searched for lower electronic states. A strained one starts from the unstrained structure and magnetic order, so another form may come lower under strain. Dipoles come from the stress less the perfect supercell's, averaged over the defect's own symmetry. Charged formation energies have Kumagai and Oba's correction, with r²SCAN's static permittivity and its slope in the strain. Their dipoles take the band edge's own slope, in place of the program's estimated offset.", "known_error": "Against measurements, and as a share of their mean size, HSE06 missed the volumes of 12 dopants in Si, Ge, GaAs and diamond by 20% on average, the pressure shifts of 16 levels in Si, Ge, GaAs and InP by 19%, and the traceless dipoles of 6 defects in Si and diamond by 26%, with every clear sign right. Most of those levels' shifts are largely the band's own. No other host was checked, and so no oxide or nitride.", "definitions": "Strain and stress are positive in tension. The conventional cell's a lies along x and its b in the plane of x and y, and tensors are listed as xx, yy, zz, yz, xz and xy. The elastic dipole is minus the formation energy's slope in the strain, with the atoms' chemical potentials fixed. The relaxation volume is that energy's slope in the pressure, where 1 Å³ is 6.24 meV/GPa. It's the crystal's change of volume at a fixed number of sites. An atom's listed neighbours are only its nearest, and may leave out bonds that are over about a tenth longer. A charged defect's values depend on where its electrons go, and have the Fermi level tied to the valence band's top unless they name the conduction band. Where a strain splits either edge, dipoles and slopes take its mean, while the series takes the highest valence state and the lowest conduction one. Under biaxial strain the crystal is a film on the named plane with a free face, and under uniaxial stress a bar along the named direction with free sides, both by linear elasticity. Slopes are for the printed orientation under each equivalent plane or direction. The series takes at each sign the one that lowers the energy most, as if the defect could turn. Each charge is oriented and turned by itself, so the difference of two charges' printed slopes needn't be a level's.", "notes": ["In HSE06's lowest form at the charge +2, the H that has 1 P at 1.42 Å also has 1 Ga at 1.99 Å, at the bond's other end.", "At the charge +2: In the search this pair lay above its separated parts at every Fermi level, so it isn't bound, and would last only while they can't move."], "host_crystal": {"space_group": "F-43m", "a_b_c_Å": {"HSE06": [5.465, 5.465, 5.465], "DD-r²SCAN": [5.444, 5.444, 5.444], "r²SCAN": [5.452, 5.452, 5.452]}, "volume_per_atom_Å3": {"HSE06": 20.4, "DD-r²SCAN": 20.17, "r²SCAN": 20.26}, "bulk_modulus_GPa": {"HSE06": 88, "DD-r²SCAN": 91, "r²SCAN": 88}, "elastic_constants_in_HSE06_GPa": {"C11": 142, "C12": 61, "C44": 72}, "band_gap_eV": {"HSE06": 2.27, "DD-r²SCAN": 2.35, "r²SCAN": 1.85}, "gap_under_pressure_meV_per_GPa": {"HSE06": -19.7, "DD-r²SCAN": -18.0, "r²SCAN": -19.1, "G₀W₀": -13.3}, "dipole_to_add_per_unit_charge_for_the_conduction_band_in_HSE06_eV": [-1.7, -1.7, -1.7, 0.0, 0.0, 0.0]}, "states": [{"charge": 2, "net_spin_μB": 0, "structure_in_HSE06": {"point_group_within_0.04_Å": "m", "in_words": "One H lies between the sites, with 1 P at 1.42 Å. One Si has 4 P at 2.26 to 2.29 Å, and lies 0.15 Å from a site of Ga, which in the perfect crystal has 4 neighbours at a mean 2.37 Å. The host's other largest moves are Ga by 0.62 Å and P by 0.39 Å.", "nearest_atoms_Å": ["H -0.96 0.96 0.26", "Si 0.96 -0.96 -0.26", "P -0.25 0.25 1.25", "Ga -2.24 2.24 -0.58", "P 2.25 -2.25 1.09", "P -0.45 -2.19 -1.56", "P 2.19 0.45 -1.56"]}, "Bader_charges_and_volumes_in_HSE06": "H -0.53 e and 7.7 Å³; Si +2.07 e and 9.3 Å³; the perfect host's Ga +0.97 e and 14.6 Å³; the perfect host's P -0.97 e and 26.2 Å³", "elastic_dipole_eV": {"HSE06": [5.7, 5.7, 4.2, -1.2, 1.2, -2.5], "DD-r²SCAN": [6.0, 6.0, 4.5, -1.2, 1.2, -2.4], "r²SCAN": [6.0, 6.0, 4.6, -1.2, 1.2, -2.3]}, "relaxation_volume_Å3": {"HSE06": 9.5, "DD-r²SCAN": 9.7, "r²SCAN": 10.1}, "relaxation_volume_with_the_Fermi_level_at_the_conduction_band_Å3": {"HSE06": 3.2, "DD-r²SCAN": 3.9, "r²SCAN": 4.0}, "slopes_of_the_formation_energy": {"meV_per_%_of_biaxial_strain": {"(0 0 1)": {"HSE06": -79, "DD-r²SCAN": -81, "r²SCAN": -81}, "(0 1 0), (1 0 0)": {"HSE06": -50, "DD-r²SCAN": -54, "r²SCAN": -55}}, "meV_per_%_of_strain_under_uniaxial_stress": {"[1 1 0], [1 0 -1], [0 1 1]": {"HSE06": -12, "DD-r²SCAN": -14, "r²SCAN": -15}, "[1 -1 0]": {"HSE06": -64, "DD-r²SCAN": -65, "r²SCAN": -63}, "[0 1 -1], [1 0 1]": {"HSE06": -37, "DD-r²SCAN": -39, "r²SCAN": -39}}}}, {"charge": 0, "net_spin_μB": 0, "structure_in_HSE06": {"point_group_within_0.04_Å": "3m", "in_words": "One Si has 1 H at 1.55 Å, 3 P at 2.29 Å and 1 P at 2.62 Å, and lies 0.51 Å from a site of Ga, which in the perfect crystal has 4 neighbours at a mean 2.37 Å. One H lies between the sites, with 1 Si at 1.55 Å.", "nearest_atoms_Å": ["Si 0.45 0.45 -0.45", "H -0.45 -0.45 0.45", "P -0.62 -0.62 -2.16", "P 2.16 -0.62 0.62", "P -0.62 2.16 0.62", "P 1.96 1.96 -1.96"]}, "Bader_charges_and_volumes_in_HSE06": "Si +2.13 e and 8.6 Å³; H -0.70 e and 6.9 Å³", "elastic_dipole_eV": {"HSE06": [-1.3, -1.3, -1.3, 0.8, 0.8, -0.8], "DD-r²SCAN": [-0.9, -0.9, -0.9, 0.9, 0.9, -0.9], "r²SCAN": [-0.8, -0.8, -0.8, 0.9, 0.9, -0.9]}, "relaxation_volume_Å3": {"HSE06": -2.3, "DD-r²SCAN": -1.6, "r²SCAN": -1.5}, "slopes_of_the_formation_energy": {"meV_per_%_of_biaxial_strain": {"(0 0 1), (0 1 0), (1 0 0)": {"HSE06": 15, "DD-r²SCAN": 10, "r²SCAN": 9}}, "meV_per_%_of_strain_under_uniaxial_stress": {"[1 1 0], [1 0 -1], [0 1 -1]": {"HSE06": 16, "DD-r²SCAN": 14, "r²SCAN": 13}, "[1 -1 0], [0 1 1], [1 0 1]": {"HSE06": -1, "DD-r²SCAN": -4, "r²SCAN": -4}}}}], "levels": [{"transition": "(+2/0)", "above_the_valence_band_eV": {"HSE06": 0.61, "DD-r²SCAN": 0.58, "r²SCAN": 0.31}, "growth_of_its_distance_from_the_valence_band_meV_per_GPa": {"HSE06": -37, "DD-r²SCAN": -35, "r²SCAN": -36}, "growth_of_its_distance_from_the_conduction_band_meV_per_GPa": {"HSE06": 17, "DD-r²SCAN": 17, "r²SCAN": 17}}], "agreement_of_the_methods": "Each of the defect's volumes and slopes has 3 methods. Of the 12 that aren't close to zero, they agree on every sign, and their range is a median 8% of the largest size. They agree on the order of the charges' volumes.", "series_in_HSE06": {"hydrostatic_pressure": {"volume_change_%": [-1.5, 0.0, 1.5], "pressure_GPa": [1.36, 0.0, -1.27], "band_gap_eV": [2.246, 2.271, 2.295], "charge_+2": {"change_in_formation_energy_meV": [79, 0, -77], "the_same_at_the_conduction_band_meV": [28, 0, -30], "mean_distance_from_H_to_its_1_nearest_P_Å": [1.416, 1.418, 1.42], "mean_distance_from_Si_to_its_4_nearest_P_Å": [2.266, 2.276, 2.285]}, "charge_0": {"change_in_formation_energy_meV": [-20, 0, 18], "mean_distance_from_Si_to_its_1_nearest_H_Å": [1.549, 1.548, 1.545], "mean_distance_from_H_to_its_1_nearest_Si_Å": [1.549, 1.548, 1.545]}, "(+2/0)_above_the_valence_band_eV": [0.557, 0.606, 0.654]}, "biaxial_strain_on_(0 0 1)_unless_another_is_named": {"strain_%": [-2.0, -1.0, 0.0, 1.0, 2.0], "stress_GPa": [-3.21, -1.55, 0.0, 1.46, 2.82], "volume_change_per_unit_strain": 1.14, "band_gap_eV": [2.047, 2.16, 2.271, 2.114, 1.96], "rise_of_the_valence_top_beyond_its_mean_slope_meV": [82, 39, 0, 71, 138], "what_spin–orbit_coupling_would_add_to_that_rise_meV": [-1, -1, 0, -19, -24], "charge_+2": {"plane": ["(0 1 0)", "(0 1 0)", null, "(0 0 1)", "(0 0 1)"], "change_in_formation_energy_meV": [244, 123, 0, 61, 110], "the_same_at_the_conduction_band_meV": [-204, -99, 0, -254, -513], "mean_distance_from_H_to_its_1_nearest_P_Å": [1.419, 1.418, 1.418, 1.419, 1.421], "mean_distance_from_Si_to_its_4_nearest_P_Å": [2.26, 2.268, 2.276, 2.282, 2.288]}, "charge_0": {"change_in_formation_energy_meV": [-30, -15, 0, 14, 28], "mean_distance_from_Si_to_its_1_nearest_H_Å": [1.549, 1.548, 1.548, 1.545, 1.542], "mean_distance_from_H_to_its_1_nearest_Si_Å": [1.549, 1.548, 1.548, 1.545, 1.542]}, "(+2/0)_above_the_valence_band_eV": [0.469, 0.537, 0.606, 0.583, 0.566]}, "uniaxial_stress_along_[1 1 0]_unless_another_is_named": {"strain_%": [-1.0, 0.0, 1.0], "stress_GPa": [-1.5, 0.0, 1.44], "volume_change_per_unit_strain": 0.56, "band_gap_eV": [2.176, 2.271, 2.184], "rise_of_the_valence_top_beyond_its_mean_slope_meV": [60, 0, 34], "what_spin–orbit_coupling_would_add_to_that_rise_meV": [-17, 0, -6], "charge_+2": {"direction": ["[1 0 -1]", null, "[1 -1 0]"], "change_in_formation_energy_meV": [133, 0, 2], "the_same_at_the_conduction_band_meV": [-58, 0, -173], "mean_distance_from_H_to_its_1_nearest_P_Å": [1.418, 1.418, 1.42], "mean_distance_from_Si_to_its_4_nearest_P_Å": [2.272, 2.276, 2.278]}, "charge_0": {"direction": ["[1 1 0]", null, "[1 -1 0]"], "change_in_formation_energy_meV": [-17, 0, -2], "mean_distance_from_Si_to_its_1_nearest_H_Å": [1.548, 1.548, 1.547], "mean_distance_from_H_to_its_1_nearest_Si_Å": [1.548, 1.548, 1.547]}, "(+2/0)_above_the_valence_band_eV": [0.531, 0.606, 0.604]}}, "run_times": ["HSE06 relaxation and search for lower states of the perfect supercell, in the DFT code (256 atoms): 81 s on one H100.", "HSE06 relaxation and search for lower states, in the DFT code, 2 runs (257 atoms): 85 to 102 s each on one H100.", "HSE06 relaxations and searches for lower states under strain of the perfect supercell, in the DFT code, 5 runs (256 atoms): 134 to 281 s each on one H200.", "HSE06 relaxations and searches for lower states under strain of the perfect supercell, in the DFT code (256 atoms): 145 s on one H100.", "HSE06 relaxations and searches for lower states under strain, in the DFT code, 2 runs (257 atoms): 616 to 624 s each on one H100.", "DD-r²SCAN relaxation and search for lower states of the perfect supercell, in the DFT code (256 atoms): 99 s on one H200.", "DD-r²SCAN relaxation and search for lower states, in the DFT code, 2 runs (257 atoms): 112 to 114 s each on one H100.", "r²SCAN relaxation and search for lower states of the perfect supercell, in the DFT code (256 atoms): 223 s on 32 vCPUs (AMD EPYC).", "r²SCAN relaxation and search for lower states, in the DFT code, 2 runs (257 atoms): 342 to 1,298 s each on 32 vCPUs (AMD EPYC, Intel Xeon)."]}